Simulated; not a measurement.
{"material": "F-43m CdS(110) on F-43m InP(110)", "family": "junctions of semiconductors and insulators", "design": {"substrate": "InP", "film": "CdS F-43m", "fit": 1}, "method": "One abrupt interface between two stoichiometric slabs in vacuum, at 0 K, with the film strained to the substrate. Indices are on the axes of each space group's standard setting. Each crystal was relaxed beforehand in r²SCAN+rVV10 in VASP. The learned potential PET-MAD ranked its faces and endings, and with D3 chose the arrangement, and but for magnetic metals and some other magnets set the film's thinning and inner displacements and each slab's far face, which DFT holds as they are. r²SCAN+rVV10 in our DFT code (PAW, 480 eV, dipole correction) relaxed up to 6 Å on each side of the interface, and the same atoms of each slab alone, for up to three pairs of endings. The values are those of the pair with the highest work of separation less the cost of its two cuts, which is the potential's less what the bare slabs gain in DFT. Band edges are those of the unstrained bulk crystals in HSE06, plus any spin–orbit shift from r²SCAN in VASP, lined up by the atoms' potentials in each slab's middle, and followed to the interface along any field there.", "check_against_measurements": {"summary": "The valence offsets were compared with published measurements on 103 pairs, whatever face was measured, and the conduction offsets on 40, many of them derived from measured gaps. They were 0.91 and 0.93 eV off (root mean square). Half of the valence offsets were within 0.38 eV, but 19 missed by over 1 eV, and the worst by 3.9 eV. Sorted afterwards, those with a face that is said to be made neutral by a partly filled plane, or with a warning of a field, did no better than predicting no change, and those with a gap of over 6 eV were about 1.2 eV off. The work and the dipole are unchecked. About a fifth of the library was added after this comparison: most of its magnets, ordered alloys and semimetals, every crystal of over 24 atoms, and those with Pr, Nd or a noble gas.", "properties": {"valence offset": {"bar": "missed, with a mean error in a change of 0.92 eV, against a bar of 0.35 and 1.76 for predicting no change", "least_change_taken_as_resolved": "0.95 eV"}, "conduction offset": {"bar": "missed, with a mean error in a change of 0.70 eV, against a bar of 0.35 and 1.42 for predicting no change", "least_change_taken_as_resolved": "0.95 eV"}}}, "known_limit": "Our DFT code often warns that a k-mesh, which is shifted off Γ, lacks the crystal's symmetry. For 107 bulk crystals with that warning, the HSE06 gaps were within 0.1 eV of VASP's. Its effect on the slabs is untested.", "warnings": ["Nothing tests how far the two crystals would react in time, or whether this interface could be grown. Other faces, endings or oxygen contents can give very different values."], "substrate": {"formula": "InP", "space_group": "F-43m", "lattice_lengths_A": [5.886, 5.886, 5.886], "face": "(110)", "cells_in_the_ending": 1, "outer_planes_before_relaxing": "InP, InP at 2.1 Å", "on_the_relaxed_bare_face": "each element's outermost atom lies at a depth of 0.0 Å for P and 0.7 Å for In", "hse06_gap_eV": 1.38, "r2scan_rvv10_gap_without_spin_orbit_coupling_eV": 1.06, "spin_orbit_coupling_included": true, "bare_ionisation_energy_eV": 5.62, "bare_electron_affinity_eV": 4.24}, "film": {"formula": "CdS", "space_group": "F-43m", "lattice_lengths_A": [5.862, 5.862, 5.862], "face": "(110)", "cells_in_the_ending": 1, "outer_planes_before_relaxing": "CdS, CdS at 2.1 Å", "on_the_relaxed_bare_face": "each element's outermost atom lies at a depth of 0.0 Å for S and 0.6 Å for Cd", "note": "The lattice lengths are the unstrained crystal's, and the bare levels the strained film's.", "hse06_gap_eV": 2.11, "r2scan_rvv10_gap_without_spin_orbit_coupling_eV": 1.5, "spin_orbit_coupling_included": true, "bare_ionisation_energy_eV": 6.68, "bare_electron_affinity_eV": 4.57}, "fit": "1 cell of CdS(110) on 1 of InP(110), with [1-10] along [1-10], in 24.5 Å² and 44 atoms; the film is strained by +0.4% and +0.4% in the plane and −0.4% along its normal", "values": {"valence_offset_eV": -0.87, "conduction_offset_eV": -0.14, "work_of_separation_J_per_m2": 1.39, "shortest_distance_across_A": 2.52, "interface_dipole_eV": 0.2, "alignment": "between types I and II, as the two conduction edges are nearly level"}, "standard_errors": {}, "definitions": {"valence_offset_eV": "The film's valence edge less the substrate's.", "conduction_offset_eV": "The film's conduction edge less the substrate's.", "work_of_separation_J_per_m2": "The energy to part the interface into two relaxed slabs, with the film still strained.", "shortest_distance_across_A": "The shortest distance between an atom of the substrate and one of the film.", "interface_dipole_eV": "How far joining raises the film's levels against the substrate's, from where a common vacuum level puts them."}, "search": ["the learned potential PET-MAD, with D3's dispersion, relaxed 32 placings, and has a work of separation of 1.37 J/m² for this one", "InP ends, before relaxing and in one cell of its face, in InP, InP at 2.1 Å", "CdS ends, before relaxing and in one cell of its face, in CdS, CdS at 2.1 Å"], "other_endings": [], "bonding": "shortest distance across 2.52 Å (Cd–P, the film's atom first); contacts within 1.17 times their covalent radii and 0.7 Å of both atoms' shortest: Cd–P 4.1 per nm² at 2.52 Å, S–In 4.1 per nm² at 2.55 Å", "structure": {"cell_A": [[4.162, 0.0, 0.0], [0.0, 5.886, 0.0], [0.0, 0.0, 57.6]], "symbols": "In P In P In P In P In P In P In P In P In P In P In P Cd S Cd S Cd S Cd S Cd S Cd S Cd S Cd S Cd S Cd S Cd S", "substrate_atoms": 22, "positions_from_the_learned_potential_A": [[4.16, 5.47, 7.56], [2.08, 4.23, 6.9], [2.08, 2.93, 9.12], [0.0, 1.47, 9.22], [0.0, 5.87, 11.31], [2.08, 4.38, 11.25], [2.08, 2.94, 13.36], [0.0, 1.47, 13.36], [0.0, 0.0, 15.44], [2.08, 4.41, 15.44], [2.08, 2.94, 17.52], [0.0, 1.47, 17.52], [0.0, 0.0, 19.6], [2.08, 4.41, 19.6], [2.08, 2.94, 21.68], [0.0, 1.47, 21.68], [4.16, 0.0, 23.77], [2.08, 4.41, 23.75], [2.08, 2.95, 25.84], [4.16, 1.48, 25.84], [4.16, 5.8, 27.85], [2.08, 4.38, 27.92], [2.07, 2.28, 50.06], [4.15, 1.14, 50.7], [4.15, 5.64, 48.62], [2.07, 4.19, 48.45], [2.07, 2.68, 46.4], [4.15, 1.22, 46.48], [4.15, 5.67, 44.39], [2.07, 4.21, 44.39], [2.07, 2.72, 42.33], [4.15, 1.26, 42.33], [4.15, 5.67, 40.26], [2.07, 4.21, 40.26], [2.07, 2.72, 38.2], [4.15, 1.26, 38.2], [4.15, 5.67, 36.14], [2.07, 4.21, 36.13], [2.07, 2.71, 34.1], [4.15, 1.26, 34.07], [4.15, 5.65, 32.04], [2.07, 4.2, 32.04], [2.07, 2.82, 29.9], [4.15, 1.3, 29.98]], "relaxed_positions_A": [[4.16, 5.47, 7.56], [2.08, 4.23, 6.9], [2.08, 2.93, 9.12], [0.0, 1.47, 9.22], [0.0, 5.87, 11.31], [2.08, 4.38, 11.25], [2.08, 2.94, 13.36], [0.0, 1.47, 13.36], [0.0, 0.0, 15.44], [2.08, 4.41, 15.44], [2.08, 2.94, 17.52], [0.0, 1.47, 17.52], [0.0, 0.0, 19.6], [2.08, 4.41, 19.6], [2.08, 2.94, 21.68], [0.0, 1.47, 21.68], [4.16, 0.0, 23.77], [2.08, 4.42, 23.76], [2.08, 2.95, 25.84], [4.16, 1.48, 25.85], [4.16, 5.81, 27.86], [2.08, 4.38, 27.94], [2.07, 2.28, 50.07], [4.15, 1.14, 50.72], [4.15, 5.64, 48.63], [2.07, 4.19, 48.47], [2.07, 2.68, 46.41], [4.15, 1.22, 46.5], [4.15, 5.66, 44.41], [2.07, 4.21, 44.41], [2.07, 2.72, 42.34], [4.15, 1.26, 42.34], [4.15, 5.66, 40.28], [2.07, 4.21, 40.28], [2.07, 2.72, 38.22], [4.15, 1.26, 38.21], [4.15, 5.66, 36.15], [2.07, 4.21, 36.15], [2.07, 2.71, 34.1], [4.15, 1.26, 34.09], [4.15, 5.65, 32.03], [2.07, 4.21, 32.06], [2.07, 2.82, 29.92], [4.15, 1.3, 30.0]], "largest_force_eV_per_A": 0.028}, "run_times": ["structure search with the learned potential PET-MAD and D3 (44 atoms): 80 s on 16 vCPUs (AMD EPYC).", "r²SCAN+rVV10 potentials and edges of a bulk crystal in our DFT code, 2 runs (2 atoms): 13 s each on 16 vCPUs (Intel Xeon).", "HSE06 band edges of a bulk crystal in our DFT code, 2 runs (2 atoms): 7 to 19 s each on 16 vCPUs (Intel Xeon).", "r²SCAN+rVV10 relaxation of a slab in our DFT code, 3 runs (22 to 44 atoms): 18 to 74 s each on 16 vCPUs (AMD EPYC).", "r²SCAN+rVV10 single point of a slab in our DFT code, 3 runs (22 to 44 atoms): 10 to 45 s each on 16 vCPUs (AMD EPYC, Intel Xeon)."]}